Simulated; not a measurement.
{"series": "Diffusion of O along grain boundaries of Mo (bcc)", "what_changes": "the boundary", "about": "These values are gathered from the members' own records, and the series may have further members that aren't given here. A pair of members is compared in the methods that have both. The methods disagree on it if two put it in opposite orders, each by more than any stated margin, and it's otherwise too close to tell if one is within that margin. Signs are counted likewise. A percentage is null where the mean size is within the margin. Agreement between methods doesn't show that they're right.", "quantities": [{"quantity": "activation energy in the easiest direction, in eV", "methods_and_checks": ["r²SCAN forms and saddles in the DFT code, from a learned potential's search, with the other methods as single points on those structures, scaled to their own lattices. They're at 0 K, with one defect in a small periodic cell. Each activation energy counts from the lowest state in its own cell, so a boundary that binds the mover can have a higher one than the crystal and still carry more. H, B, C, N and O were made to travel only as interstitials. This sort missed its lab check, of activation energies in metals. Differences between guests in one metal were off by 0.41 eV, or 148% of their measured size. Differences between metals' self-diffusion were off by 0.50 eV, or 54% of their measured size. Most guests' measurements are of the triple product, which includes segregation, and were compared with the route's top over the guest in the perfect crystal. The median of three of our higher-energy boundaries stood for a polycrystal. Each was taken in its easiest direction, though a real polycrystal needs the harder ones too."], "members": [{"member": "Σ3 (112)[1-10] symmetric tilt boundary", "r²SCAN": 1.03, "PBEsol": 0.98, "RPBE": 0.85}, {"member": "Σ3 (110) twist boundary", "r²SCAN": 0.97, "PBEsol": 0.94, "RPBE": 0.8}, {"member": "Σ5 (310)[001] symmetric tilt boundary", "r²SCAN": 0.87, "PBEsol": 0.87, "RPBE": 0.71}, {"member": "Σ13 (431)[-111] symmetric tilt boundary", "r²SCAN": 0.83, "PBEsol": 0.81, "RPBE": 0.72}, {"member": "Σ11 (332)[1-10] symmetric tilt boundary", "r²SCAN": 1.29, "PBEsol": 1.3, "RPBE": 1.19}, {"member": "Σ13 (510)[001] symmetric tilt boundary", "r²SCAN": 0.63, "PBEsol": 0.6, "RPBE": 0.58}, {"member": "Σ7 (321)[-111] symmetric tilt boundary", "r²SCAN": 0.52, "PBEsol": 0.52, "RPBE": 0.47}, {"member": "Σ3 (111)[1-10] symmetric tilt boundary", "r²SCAN": 1.64, "PBEsol": 1.64, "RPBE": 1.45}, {"member": "Σ11 (113)[1-10] symmetric tilt boundary", "r²SCAN": 0.66, "PBEsol": 0.65, "RPBE": 0.57}, {"member": "Σ17 (530)[001] symmetric tilt boundary", "r²SCAN": 1.13, "PBEsol": 1.13, "RPBE": 0.97}, {"member": "Σ9 (114)[1-10] symmetric tilt boundary", "r²SCAN": 0.89, "PBEsol": 0.85, "RPBE": 0.8}, {"member": "Σ19 (116)[1-10] symmetric tilt boundary", "r²SCAN": 0.78, "PBEsol": 0.69, "RPBE": 0.69}, {"member": "Σ5 (210)[001] symmetric tilt boundary", "r²SCAN": 0.82, "PBEsol": 0.78, "RPBE": 0.73}, {"member": "Σ9 (221)[1-10] symmetric tilt boundary", "r²SCAN": 1.39, "PBEsol": 1.47, "RPBE": 1.32}, {"member": "Σ5 (001) twist boundary", "r²SCAN": 1.06, "PBEsol": 1.02, "RPBE": 0.88}], "agreement": {"margin": 0.05, "all methods": {"on_each_member's_sign": {"agree": 15, "disagree": 0}, "on_each_pair's_order": {"agree": 91, "disagree": 0, "too_close_to_tell": 14}}, "PBEsol against r²SCAN": {"on_each_member's_sign": {"agree": 15, "disagree": 0}, "on_each_pair's_order": {"agree": 94, "disagree": 0, "too_close_to_tell": 11}, "mean_difference": -0.0173, "mean_absolute_difference_as_percent_of_the_mean_size": 3.0, "mean_absolute_difference_in_changes_between_members_as_percent_of_their_mean_size": 11.6}, "RPBE against r²SCAN": {"on_each_member's_sign": {"agree": 15, "disagree": 0}, "on_each_pair's_order": {"agree": 93, "disagree": 0, "too_close_to_tell": 12}, "mean_difference": -0.119, "mean_absolute_difference_as_percent_of_the_mean_size": 12.3, "mean_absolute_difference_in_changes_between_members_as_percent_of_their_mean_size": 16.5}}}, {"quantity": "segregation energy of the lowest state, in eV (negative where it's bound)", "methods_and_checks": ["r²SCAN forms and saddles in the DFT code, from a learned potential's search, with the other methods as single points on those structures, scaled to their own lattices. They're at 0 K, with one defect in a small periodic cell. Each activation energy counts from the lowest state in its own cell, so a boundary that binds the mover can have a higher one than the crystal and still carry more. H, B, C, N and O were made to travel only as interstitials. This sort missed its lab check, of activation energies in metals. Differences between guests in one metal were off by 0.41 eV, or 148% of their measured size. Differences between metals' self-diffusion were off by 0.50 eV, or 54% of their measured size. Most guests' measurements are of the triple product, which includes segregation, and were compared with the route's top over the guest in the perfect crystal. The median of three of our higher-energy boundaries stood for a polycrystal. Each was taken in its easiest direction, though a real polycrystal needs the harder ones too."], "members": [{"member": "Σ3 (112)[1-10] symmetric tilt boundary", "note": "For O as an interstitial, in the perfect crystal: its path is nearly flat, and in r²SCAN, PBEsol and RPBE the point that the search took for its top lies under its lowest form, so the energies count from that point, and the barrier is the size of their difference.", "r²SCAN": -1.6, "PBEsol": -1.52, "RPBE": -1.38}, {"member": "Σ3 (110) twist boundary", "note": "For O as an interstitial, in the perfect crystal: its path is nearly flat, and in r²SCAN, PBEsol and RPBE the point that the search took for its top lies under its lowest form, so the energies count from that point, and the barrier is the size of their difference.", "r²SCAN": -1.49, "PBEsol": -1.41, "RPBE": -1.27}, {"member": "Σ5 (310)[001] symmetric tilt boundary", "note": "For O as an interstitial, in the perfect crystal: its path is nearly flat, and in r²SCAN, PBEsol and RPBE the point that the search took for its top lies under its lowest form, so the energies count from that point, and the barrier is the size of their difference.", "r²SCAN": -2.18, "PBEsol": -2.15, "RPBE": -1.96}, {"member": "Σ13 (431)[-111] symmetric tilt boundary", "note": "For O as an interstitial, in the perfect crystal: its path is nearly flat, and in r²SCAN, PBEsol and RPBE the point that the search took for its top lies under its lowest form, so the energies count from that point, and the barrier is the size of their difference.", "r²SCAN": -2.27, "PBEsol": -2.21, "RPBE": -2.06}, {"member": "Σ11 (332)[1-10] symmetric tilt boundary", "note": "For O as an interstitial, in the perfect crystal: its path is nearly flat, and in r²SCAN, PBEsol and RPBE the point that the search took for its top lies under its lowest form, so the energies count from that point, and the barrier is the size of their difference.", "r²SCAN": -2.6, "PBEsol": -2.57, "RPBE": -2.38}, {"member": "Σ13 (510)[001] symmetric tilt boundary", "note": "For O as an interstitial, in the perfect crystal: its path is nearly flat, and in r²SCAN, PBEsol and RPBE the point that the search took for its top lies under its lowest form, so the energies count from that point, and the barrier is the size of their difference.", "r²SCAN": -2.61, "PBEsol": -2.53, "RPBE": -2.42}, {"member": "Σ7 (321)[-111] symmetric tilt boundary", "note": "For O as an interstitial, in the perfect crystal: its path is nearly flat, and in r²SCAN, PBEsol and RPBE the point that the search took for its top lies under its lowest form, so the energies count from that point, and the barrier is the size of their difference.", "r²SCAN": -2.41, "PBEsol": -2.36, "RPBE": -2.23}, {"member": "Σ3 (111)[1-10] symmetric tilt boundary", "note": "For O as an interstitial, in the perfect crystal: its path is nearly flat, and in r²SCAN, PBEsol and RPBE the point that the search took for its top lies under its lowest form, so the energies count from that point, and the barrier is the size of their difference. ", "r²SCAN": -2.66, "PBEsol": -2.56, "RPBE": -2.37}, {"member": "Σ11 (113)[1-10] symmetric tilt boundary", "note": "For O as an interstitial, in the perfect crystal: its path is nearly flat, and in r²SCAN, PBEsol and RPBE the point that the search took for its top lies under its lowest form, so the energies count from that point, and the barrier is the size of their difference.", "r²SCAN": -2.5, "PBEsol": -2.4, "RPBE": -2.26}, {"member": "Σ17 (530)[001] symmetric tilt boundary", "note": "For O as an interstitial, in the perfect crystal: its path is nearly flat, and in r²SCAN, PBEsol and RPBE the point that the search took for its top lies under its lowest form, so the energies count from that point, and the barrier is the size of their difference.", "r²SCAN": -2.29, "PBEsol": -2.24, "RPBE": -2.09}, {"member": "Σ9 (114)[1-10] symmetric tilt boundary", "note": "For O as an interstitial, in the perfect crystal: its path is nearly flat, and in r²SCAN, PBEsol and RPBE the point that the search took for its top lies under its lowest form, so the energies count from that point, and the barrier is the size of their difference.", "r²SCAN": -2.42, "PBEsol": -2.36, "RPBE": -2.2}, {"member": "Σ19 (116)[1-10] symmetric tilt boundary", "note": "For O as an interstitial, in the perfect crystal: its path is nearly flat, and in r²SCAN, PBEsol and RPBE the point that the search took for its top lies under its lowest form, so the energies count from that point, and the barrier is the size of their difference.", "r²SCAN": -2.73, "PBEsol": -2.64, "RPBE": -2.53}, {"member": "Σ5 (210)[001] symmetric tilt boundary", "note": "For O as an interstitial, in the perfect crystal: its path is nearly flat, and in r²SCAN, PBEsol and RPBE the point that the search took for its top lies under its lowest form, so the energies count from that point, and the barrier is the size of their difference.", "r²SCAN": -2.64, "PBEsol": -2.56, "RPBE": -2.42}, {"member": "Σ9 (221)[1-10] symmetric tilt boundary", "note": "For O as an interstitial, in the perfect crystal: its path is nearly flat, and in r²SCAN, PBEsol and RPBE the point that the search took for its top lies under its lowest form, so the energies count from that point, and the barrier is the size of their difference.", "r²SCAN": -2.85, "PBEsol": -2.8, "RPBE": -2.6}, {"member": "Σ5 (001) twist boundary", "note": "For O as an interstitial, in the perfect crystal: its path is nearly flat, and in r²SCAN, PBEsol and RPBE the point that the search took for its top lies under its lowest form, so the energies count from that point, and the barrier is the size of their difference.", "r²SCAN": -2.7, "PBEsol": -2.58, "RPBE": -2.39}], "agreement": {"margin": 0.05, "all methods": {"on_each_member's_sign": {"agree": 15, "disagree": 0}, "on_each_pair's_order": {"agree": 90, "disagree": 0, "too_close_to_tell": 15}}, "PBEsol against r²SCAN": {"on_each_member's_sign": {"agree": 15, "disagree": 0}, "on_each_pair's_order": {"agree": 90, "disagree": 0, "too_close_to_tell": 15}, "mean_difference": 0.0707, "mean_absolute_difference_as_percent_of_the_mean_size": 2.9, "mean_absolute_difference_in_changes_between_members_as_percent_of_their_mean_size": 7.3}, "RPBE against r²SCAN": {"on_each_member's_sign": {"agree": 15, "disagree": 0}, "on_each_pair's_order": {"agree": 91, "disagree": 0, "too_close_to_tell": 14}, "mean_difference": 0.226, "mean_absolute_difference_as_percent_of_the_mean_size": 9.4, "mean_absolute_difference_in_changes_between_members_as_percent_of_their_mean_size": 8.8}}}, {"quantity": "activation energy in the easiest direction less the perfect crystal's, in eV", "methods_and_checks": ["r²SCAN forms and saddles in the DFT code, from a learned potential's search, with the other methods as single points on those structures, scaled to their own lattices. They're at 0 K, with one defect in a small periodic cell. Each activation energy counts from the lowest state in its own cell, so a boundary that binds the mover can have a higher one than the crystal and still carry more. H, B, C, N and O were made to travel only as interstitials. This sort missed its lab check, of activation energies in metals. Differences between guests in one metal were off by 0.41 eV, or 148% of their measured size. Differences between metals' self-diffusion were off by 0.50 eV, or 54% of their measured size. Most guests' measurements are of the triple product, which includes segregation, and were compared with the route's top over the guest in the perfect crystal. The median of three of our higher-energy boundaries stood for a polycrystal. Each was taken in its easiest direction, though a real polycrystal needs the harder ones too."], "members": [{"member": "Σ3 (112)[1-10] symmetric tilt boundary", "note": "For O as an interstitial, in the perfect crystal: its path is nearly flat, and in r²SCAN, PBEsol and RPBE the point that the search took for its top lies under its lowest form, so the energies count from that point, and the barrier is the size of their difference.", "r²SCAN": 1.0, "PBEsol": 0.91, "RPBE": 0.74}, {"member": "Σ3 (110) twist boundary", "note": "For O as an interstitial, in the perfect crystal: its path is nearly flat, and in r²SCAN, PBEsol and RPBE the point that the search took for its top lies under its lowest form, so the energies count from that point, and the barrier is the size of their difference.", "r²SCAN": 0.94, "PBEsol": 0.87, "RPBE": 0.7}, {"member": "Σ5 (310)[001] symmetric tilt boundary", "note": "For O as an interstitial, in the perfect crystal: its path is nearly flat, and in r²SCAN, PBEsol and RPBE the point that the search took for its top lies under its lowest form, so the energies count from that point, and the barrier is the size of their difference.", "r²SCAN": 0.85, "PBEsol": 0.8, "RPBE": 0.61}, {"member": "Σ13 (431)[-111] symmetric tilt boundary", "note": "For O as an interstitial, in the perfect crystal: its path is nearly flat, and in r²SCAN, PBEsol and RPBE the point that the search took for its top lies under its lowest form, so the energies count from that point, and the barrier is the size of their difference.", "r²SCAN": 0.81, "PBEsol": 0.74, "RPBE": 0.62}, {"member": "Σ11 (332)[1-10] symmetric tilt boundary", "note": "For O as an interstitial, in the perfect crystal: its path is nearly flat, and in r²SCAN, PBEsol and RPBE the point that the search took for its top lies under its lowest form, so the energies count from that point, and the barrier is the size of their difference.", "r²SCAN": 1.26, "PBEsol": 1.22, "RPBE": 1.08}, {"member": "Σ13 (510)[001] symmetric tilt boundary", "note": "For O as an interstitial, in the perfect crystal: its path is nearly flat, and in r²SCAN, PBEsol and RPBE the point that the search took for its top lies under its lowest form, so the energies count from that point, and the barrier is the size of their difference.", "r²SCAN": 0.61, "PBEsol": 0.53, "RPBE": 0.48}, {"member": "Σ7 (321)[-111] symmetric tilt boundary", "note": "For O as an interstitial, in the perfect crystal: its path is nearly flat, and in r²SCAN, PBEsol and RPBE the point that the search took for its top lies under its lowest form, so the energies count from that point, and the barrier is the size of their difference.", "r²SCAN": 0.49, "PBEsol": 0.45, "RPBE": 0.37}, {"member": "Σ3 (111)[1-10] symmetric tilt boundary", "note": "For O as an interstitial, in the perfect crystal: its path is nearly flat, and in r²SCAN, PBEsol and RPBE the point that the search took for its top lies under its lowest form, so the energies count from that point, and the barrier is the size of their difference. ", "r²SCAN": 1.62, "PBEsol": 1.57, "RPBE": 1.35}, {"member": "Σ11 (113)[1-10] symmetric tilt boundary", "note": "For O as an interstitial, in the perfect crystal: its path is nearly flat, and in r²SCAN, PBEsol and RPBE the point that the search took for its top lies under its lowest form, so the energies count from that point, and the barrier is the size of their difference.", "r²SCAN": 0.64, "PBEsol": 0.58, "RPBE": 0.47}, {"member": "Σ17 (530)[001] symmetric tilt boundary", "note": "For O as an interstitial, in the perfect crystal: its path is nearly flat, and in r²SCAN, PBEsol and RPBE the point that the search took for its top lies under its lowest form, so the energies count from that point, and the barrier is the size of their difference.", "r²SCAN": 1.11, "PBEsol": 1.06, "RPBE": 0.87}, {"member": "Σ9 (114)[1-10] symmetric tilt boundary", "note": "For O as an interstitial, in the perfect crystal: its path is nearly flat, and in r²SCAN, PBEsol and RPBE the point that the search took for its top lies under its lowest form, so the energies count from that point, and the barrier is the size of their difference.", "r²SCAN": 0.86, "PBEsol": 0.78, "RPBE": 0.7}, {"member": "Σ19 (116)[1-10] symmetric tilt boundary", "note": "For O as an interstitial, in the perfect crystal: its path is nearly flat, and in r²SCAN, PBEsol and RPBE the point that the search took for its top lies under its lowest form, so the energies count from that point, and the barrier is the size of their difference.", "r²SCAN": 0.75, "PBEsol": 0.62, "RPBE": 0.59}, {"member": "Σ5 (210)[001] symmetric tilt boundary", "note": "For O as an interstitial, in the perfect crystal: its path is nearly flat, and in r²SCAN, PBEsol and RPBE the point that the search took for its top lies under its lowest form, so the energies count from that point, and the barrier is the size of their difference.", "r²SCAN": 0.8, "PBEsol": 0.71, "RPBE": 0.63}, {"member": "Σ9 (221)[1-10] symmetric tilt boundary", "note": "For O as an interstitial, in the perfect crystal: its path is nearly flat, and in r²SCAN, PBEsol and RPBE the point that the search took for its top lies under its lowest form, so the energies count from that point, and the barrier is the size of their difference.", "r²SCAN": 1.36, "PBEsol": 1.4, "RPBE": 1.22}, {"member": "Σ5 (001) twist boundary", "note": "For O as an interstitial, in the perfect crystal: its path is nearly flat, and in r²SCAN, PBEsol and RPBE the point that the search took for its top lies under its lowest form, so the energies count from that point, and the barrier is the size of their difference.", "r²SCAN": 1.03, "PBEsol": 0.95, "RPBE": 0.78}], "agreement": {"margin": 0.05, "all methods": {"on_each_member's_sign": {"agree": 15, "disagree": 0}, "on_each_pair's_order": {"agree": 91, "disagree": 0, "too_close_to_tell": 14}}, "PBEsol against r²SCAN": {"on_each_member's_sign": {"agree": 15, "disagree": 0}, "on_each_pair's_order": {"agree": 95, "disagree": 0, "too_close_to_tell": 10}, "mean_difference": -0.0627, "mean_absolute_difference_as_percent_of_the_mean_size": 7.2, "mean_absolute_difference_in_changes_between_members_as_percent_of_their_mean_size": 11.2}, "RPBE against r²SCAN": {"on_each_member's_sign": {"agree": 15, "disagree": 0}, "on_each_pair's_order": {"agree": 92, "disagree": 0, "too_close_to_tell": 13}, "mean_difference": -0.195, "mean_absolute_difference_as_percent_of_the_mean_size": 20.7, "mean_absolute_difference_in_changes_between_members_as_percent_of_their_mean_size": 17.1}}}, {"quantity": "activation energy of that mover's dilute flux in the easiest direction less the perfect crystal's, in eV (with the segregation energy counted)", "methods_and_checks": ["r²SCAN forms and saddles in the DFT code, from a learned potential's search, with the other methods as single points on those structures, scaled to their own lattices. They're at 0 K, with one defect in a small periodic cell. Each activation energy counts from the lowest state in its own cell, so a boundary that binds the mover can have a higher one than the crystal and still carry more. H, B, C, N and O were made to travel only as interstitials. This sort missed its lab check, of activation energies in metals. Differences between guests in one metal were off by 0.41 eV, or 148% of their measured size. Differences between metals' self-diffusion were off by 0.50 eV, or 54% of their measured size. Most guests' measurements are of the triple product, which includes segregation, and were compared with the route's top over the guest in the perfect crystal. The median of three of our higher-energy boundaries stood for a polycrystal. Each was taken in its easiest direction, though a real polycrystal needs the harder ones too."], "members": [{"member": "Σ3 (112)[1-10] symmetric tilt boundary", "note": "For O as an interstitial, in the perfect crystal: its path is nearly flat, and in r²SCAN, PBEsol and RPBE the point that the search took for its top lies under its lowest form, so the energies count from that point, and the barrier is the size of their difference.", "r²SCAN": -0.6, "PBEsol": -0.61, "RPBE": -0.63}, {"member": "Σ3 (110) twist boundary", "note": "For O as an interstitial, in the perfect crystal: its path is nearly flat, and in r²SCAN, PBEsol and RPBE the point that the search took for its top lies under its lowest form, so the energies count from that point, and the barrier is the size of their difference.", "r²SCAN": -0.55, "PBEsol": -0.54, "RPBE": -0.57}, {"member": "Σ5 (310)[001] symmetric tilt boundary", "note": "For O as an interstitial, in the perfect crystal: its path is nearly flat, and in r²SCAN, PBEsol and RPBE the point that the search took for its top lies under its lowest form, so the energies count from that point, and the barrier is the size of their difference.", "r²SCAN": -1.33, "PBEsol": -1.35, "RPBE": -1.34}, {"member": "Σ13 (431)[-111] symmetric tilt boundary", "note": "For O as an interstitial, in the perfect crystal: its path is nearly flat, and in r²SCAN, PBEsol and RPBE the point that the search took for its top lies under its lowest form, so the energies count from that point, and the barrier is the size of their difference.", "r²SCAN": -1.47, "PBEsol": -1.48, "RPBE": -1.44}, {"member": "Σ11 (332)[1-10] symmetric tilt boundary", "note": "For O as an interstitial, in the perfect crystal: its path is nearly flat, and in r²SCAN, PBEsol and RPBE the point that the search took for its top lies under its lowest form, so the energies count from that point, and the barrier is the size of their difference.", "r²SCAN": -1.34, "PBEsol": -1.34, "RPBE": -1.29}, {"member": "Σ13 (510)[001] symmetric tilt boundary", "note": "For O as an interstitial, in the perfect crystal: its path is nearly flat, and in r²SCAN, PBEsol and RPBE the point that the search took for its top lies under its lowest form, so the energies count from that point, and the barrier is the size of their difference.", "r²SCAN": -2.0, "PBEsol": -2.0, "RPBE": -1.94}, {"member": "Σ7 (321)[-111] symmetric tilt boundary", "note": "For O as an interstitial, in the perfect crystal: its path is nearly flat, and in r²SCAN, PBEsol and RPBE the point that the search took for its top lies under its lowest form, so the energies count from that point, and the barrier is the size of their difference.", "r²SCAN": -1.92, "PBEsol": -1.92, "RPBE": -1.86}, {"member": "Σ3 (111)[1-10] symmetric tilt boundary", "note": "For O as an interstitial, in the perfect crystal: its path is nearly flat, and in r²SCAN, PBEsol and RPBE the point that the search took for its top lies under its lowest form, so the energies count from that point, and the barrier is the size of their difference. ", "r²SCAN": -1.05, "PBEsol": -1.0, "RPBE": -1.02}, {"member": "Σ11 (113)[1-10] symmetric tilt boundary", "note": "For O as an interstitial, in the perfect crystal: its path is nearly flat, and in r²SCAN, PBEsol and RPBE the point that the search took for its top lies under its lowest form, so the energies count from that point, and the barrier is the size of their difference.", "r²SCAN": -1.86, "PBEsol": -1.82, "RPBE": -1.79}, {"member": "Σ17 (530)[001] symmetric tilt boundary", "note": "For O as an interstitial, in the perfect crystal: its path is nearly flat, and in r²SCAN, PBEsol and RPBE the point that the search took for its top lies under its lowest form, so the energies count from that point, and the barrier is the size of their difference.", "r²SCAN": -1.18, "PBEsol": -1.18, "RPBE": -1.22}, {"member": "Σ9 (114)[1-10] symmetric tilt boundary", "note": "For O as an interstitial, in the perfect crystal: its path is nearly flat, and in r²SCAN, PBEsol and RPBE the point that the search took for its top lies under its lowest form, so the energies count from that point, and the barrier is the size of their difference.", "r²SCAN": -1.56, "PBEsol": -1.58, "RPBE": -1.5}, {"member": "Σ19 (116)[1-10] symmetric tilt boundary", "note": "For O as an interstitial, in the perfect crystal: its path is nearly flat, and in r²SCAN, PBEsol and RPBE the point that the search took for its top lies under its lowest form, so the energies count from that point, and the barrier is the size of their difference.", "r²SCAN": -1.98, "PBEsol": -2.02, "RPBE": -1.95}, {"member": "Σ5 (210)[001] symmetric tilt boundary", "note": "For O as an interstitial, in the perfect crystal: its path is nearly flat, and in r²SCAN, PBEsol and RPBE the point that the search took for its top lies under its lowest form, so the energies count from that point, and the barrier is the size of their difference.", "r²SCAN": -1.84, "PBEsol": -1.84, "RPBE": -1.79}, {"member": "Σ9 (221)[1-10] symmetric tilt boundary", "note": "For O as an interstitial, in the perfect crystal: its path is nearly flat, and in r²SCAN, PBEsol and RPBE the point that the search took for its top lies under its lowest form, so the energies count from that point, and the barrier is the size of their difference.", "r²SCAN": -1.48, "PBEsol": -1.4, "RPBE": -1.38}, {"member": "Σ5 (001) twist boundary", "note": "For O as an interstitial, in the perfect crystal: its path is nearly flat, and in r²SCAN, PBEsol and RPBE the point that the search took for its top lies under its lowest form, so the energies count from that point, and the barrier is the size of their difference.", "r²SCAN": -1.67, "PBEsol": -1.63, "RPBE": -1.61}], "agreement": {"margin": 0.05, "all methods": {"on_each_member's_sign": {"agree": 15, "disagree": 0}, "on_each_pair's_order": {"agree": 98, "disagree": 0, "too_close_to_tell": 7}}, "PBEsol against r²SCAN": {"on_each_member's_sign": {"agree": 15, "disagree": 0}, "on_each_pair's_order": {"agree": 98, "disagree": 0, "too_close_to_tell": 7}, "mean_difference": 0.008, "mean_absolute_difference_as_percent_of_the_mean_size": 1.5, "mean_absolute_difference_in_changes_between_members_as_percent_of_their_mean_size": 6.6}, "RPBE against r²SCAN": {"on_each_member's_sign": {"agree": 15, "disagree": 0}, "on_each_pair's_order": {"agree": 99, "disagree": 0, "too_close_to_tell": 6}, "mean_difference": 0.0333, "mean_absolute_difference_as_percent_of_the_mean_size": 3.2, "mean_absolute_difference_in_changes_between_members_as_percent_of_their_mean_size": 8.7}}}]}